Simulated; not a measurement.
{"material": "P4/mbm Hf₃Si₂(100) on P2₁/c LaVO₄(001)", "family": "metals on semiconductors and insulators", "design": {"substrate": "LaVO4", "film": "Hf3Si2", "fit": 1}, "method": "One abrupt interface between two stoichiometric slabs in vacuum, at 0 K, with the film strained to the substrate. Indices are on the axes of each space group's standard setting. Each crystal was relaxed beforehand in r²SCAN+rVV10 in VASP. The learned potential PET-MAD ranked its faces and endings, and with D3 chose the arrangement, and but for magnetic metals and some other magnets set the film's thinning and inner displacements and each slab's far face, which DFT holds as they are. r²SCAN+rVV10 in our DFT code (PAW, 480 eV, dipole correction) relaxed up to 6 Å on each side of the interface, and the same atoms of each slab alone, for up to three pairs of endings. The values are those of the pair with the highest work of separation less the cost of its two cuts, which is the potential's less what the bare slabs gain in DFT. Band edges are those of the unstrained bulk crystals in HSE06, plus any spin–orbit shift from r²SCAN in VASP, lined up by the atoms' potentials in each slab's middle, and followed to the interface along any field there.", "check_against_measurements": {"summary": "The barriers were compared with published measurements on 249 pairs, whatever face was measured and with a pair's two barriers related by its measured gap, and were 0.45 eV off for electrons and 0.53 for holes (root mean square), with the largest misses on wide gaps. Their differences between two substrates under one metal beat predicting none, though for electrons only narrowly without the gaps of over 5 eV, but those between two metals on one substrate didn't: they were 0.44 eV off against 0.38, though 70% of those measured at 0.2 eV or more had the right sign. The works were compared with those of 62 pairs, mostly from liquid drops on ceramics or glass and then raised by 28% (the median by which the solid metals' calculated surface energies exceed their liquids' measured surface tensions), and were 0.76 J/m² too high on average, most of all on nitrides, SiC and diamond, and their differences were worse than predicting none (1.04 against 0.54 J/m²). The dipole is unchecked. Where two metals' barriers were calculated to differ by 0.65 eV or more, the measured difference was typically a third of that, so a ranking of metals is the calculation's, and may not hold in real contacts. The 25 electron barriers that were calculated at 0.6 eV or less, with 1.5 eV or more for holes, were 0.5 eV too low on average. About a fifth of the library was added after this comparison: most of its magnets, ordered alloys and semimetals, every crystal of over 24 atoms, and those with Pr, Nd or a noble gas. Eleven electron barriers with those metals, seven of them Cr's, were then 0.77 eV off, or 0.43 without Cr on BN, which was 2.2 eV too low. Three more were stopped unfinished.", "properties": {"electron barrier": {"bar": "missed, with an error in a change of substrate of 0.63 eV, against a bar of 0.40 and 1.31 for predicting no change", "least_change_taken_as_resolved": "0.65 eV"}, "hole barrier": {"bar": "missed, with an error in a change of substrate of 0.80 eV, against a bar of 0.40 and 1.71 for predicting no change", "least_change_taken_as_resolved": "0.8 eV"}}, "failed": {"a barrier's change between two metals on one substrate": "an error of 0.44 eV, against a bar of 0.40 and 0.38 for predicting no change", "work of separation": "an error in a change of 1.04 J/m², against a bar of 0.45 and 0.54 for predicting no change"}}, "known_limit": "Against measurements of liquid metals on crystals with a gap, this method's works of separation did worse than predicting no change. They are those of ideal, clean faces, and can be many times the measured ones, above all on diamond, SiC and nitrides.", "warnings": ["Nothing tests how far the two crystals would react in time, or whether this interface could be grown. Other faces, endings or oxygen contents can give very different values."], "caution": "Some of these results are doubtful; see the notes after them.", "substrate": {"formula": "LaVO4", "space_group": "P2_1/c", "lattice_lengths_A": [6.707, 7.258, 8.361], "face": "(001)", "cells_in_the_ending": 1, "outer_planes_before_relaxing": "O, O₂ at 0.7 Å, LaV at 1.3 Å, LaO₂ at 1.6 Å", "on_the_relaxed_bare_face": "each element's outermost atom lies at a depth of 0.0 Å for O, 1.0 Å for V and 1.4 Å for La", "hse06_gap_eV": 5.12, "r2scan_rvv10_gap_without_spin_orbit_coupling_eV": 3.9, "spin_orbit_coupling_included": true, "bare_ionisation_energy_eV": 8.5, "bare_electron_affinity_eV": 3.38}, "film": {"formula": "Hf3Si2", "space_group": "P4/mbm", "lattice_lengths_A": [6.986, 6.986, 3.644], "face": "(100)", "cells_in_the_ending": 1, "outer_planes_before_relaxing": "Hf, Si at 0.9 Å, Hf at 1.2 Å, Hf at 2.3 Å", "on_the_relaxed_bare_face": "each element's outermost atom lies at a depth of 0.0 Å for Hf and 0.7 Å for Si", "note": "The lattice lengths are the unstrained crystal's, and the bare levels the strained film's.", "bare_work_function_eV": 3.38}, "fit": "2 cells of Hf₃Si₂(100) on 1 of LaVO₄(001), with [010] along [100], in 48.7 Å² and 112 atoms; the film is strained by −0.4% and −4.0% in the plane and +1.1% along its normal", "values": {"electron_barrier_eV": 0.61, "hole_barrier_eV": 4.51, "work_of_separation_J_per_m2": 2.36, "shortest_distance_across_A": 2.08, "interface_dipole_eV": -0.61}, "standard_errors": {"electron_barrier_eV": 0.2, "hole_barrier_eV": 0.2, "interface_dipole_eV": 0.2}, "definitions": {"electron_barrier_eV": "The substrate's conduction edge less the Fermi level.", "hole_barrier_eV": "The Fermi level less the substrate's valence edge.", "work_of_separation_J_per_m2": "The energy to part the interface into two relaxed slabs, with the film still strained.", "shortest_distance_across_A": "The shortest distance between an atom of the substrate and one of the film.", "interface_dipole_eV": "How far joining raises the film's levels against the substrate's, from where a common vacuum level puts them.", "standard_errors": "Rough allowances for tied endings, a field in a slab, charge in r²SCAN's bands or a semimetal's gap on the k-mesh. They aren't statistical, and leave out the method's own error."}, "search": ["the learned potential PET-MAD, with D3's dispersion, relaxed 48 placings of 3 pairs of endings, and has a work of separation of 2.59 J/m² for this one", "LaVO₄ ends, before relaxing and in one cell of its face, in O, O₂ at 0.7 Å, LaV at 1.3 Å, LaO₂ at 1.6 Å", "Hf₃Si₂ ends, before relaxing and in one cell of its face, in Hf, Si at 0.9 Å, Hf at 1.2 Å, Hf at 2.3 Å"], "other_endings": ["in the same DFT with Hf₃Si₂ ending in Hf, Si at 0.3 Å, Hf at 1.2 Å, Si at 2.1 Å, which ranks 0.27 J/m² behind: electron barrier 0.63 eV, hole barrier 4.49 eV, dipole −0.17 eV and work of separation 2.28 J/m², with a bare work function of 3.84 eV for Hf₃Si₂ and Hf–O nearest across (its joined cell's furthest atom, of O, moved 0.84 Å)", "in the same DFT with Hf₃Si₂ ending in Si, Hf at 0.3 Å, Hf at 1.4 Å, Si at 1.8 Å, which ranks 0.86 J/m² behind: electron barrier 0.61 eV, hole barrier 4.50 eV, dipole +0.17 eV and work of separation 1.51 J/m², with a bare work function of 4.16 eV for Hf₃Si₂ and Hf–O nearest across (its joined cell's furthest atom, of O, moved 0.62 Å)"], "bonding": "shortest distance across 2.08 Å (Hf–O, the film's atom first); contacts within 1.17 times their covalent radii and 0.7 Å of both atoms' shortest: Hf–O 16.4 per nm² at 2.08–2.38 Å, Hf–V 4.1 per nm² at 2.77–2.83 Å, Si–La 4.1 per nm² at 3.47–3.53 Å", "structure": {"cell_A": [[6.707, 0.0, 0.0], [0.0, 7.258, 0.0], [0.0, 0.0, 48.0]], "symbols": "O O O V La O O La V O O O O O O V La O O La V O O O O O O V La O O La V O O O O O O V La O O La V O O O O O O V La O O La V O O O O O O V La O O La V O O O Si Hf Hf Si Hf Si Hf Hf Si Hf Si Hf Hf Si Hf Si Hf Hf Si Hf Si Hf Hf Si Hf Si Hf Hf Si Hf Si Hf Hf Si Hf Si Hf Hf Si Hf", "substrate_atoms": 72, "positions_from_the_learned_potential_A": [[3.8, 4.62, 6.99], [1.44, 6.18, 7.66], [3.35, 1.46, 7.58], [2.48, 4.87, 8.02], [5.76, 4.83, 8.4], [5.64, 7.22, 8.44], [1.3, 3.58, 8.21], [1.19, 1.17, 8.75], [4.46, 1.19, 8.78], [3.42, 5.19, 9.44], [5.48, 2.53, 9.18], [3.44, 0.88, 10.12], [1.07, 6.58, 10.4], [5.73, 4.8, 10.93], [0.88, 2.12, 10.98], [6.68, 6.09, 11.58], [3.28, 6.14, 11.67], [3.14, 3.65, 11.91], [5.53, 0.03, 11.99], [5.34, 2.5, 12.07], [1.96, 2.45, 12.26], [1.05, 5.65, 12.8], [2.9, 1.13, 12.82], [0.87, 2.86, 13.48], [5.29, 4.4, 13.7], [3.26, 6.13, 14.36], [5.11, 1.61, 14.39], [4.22, 4.83, 14.94], [0.83, 4.77, 15.1], [0.66, 7.24, 15.25], [3.06, 3.61, 15.33], [2.89, 1.14, 15.47], [6.21, 1.2, 15.63], [5.31, 5.23, 16.19], [0.45, 2.5, 16.21], [5.13, 0.77, 16.87], [2.85, 6.49, 17.09], [0.82, 4.76, 17.75], [2.66, 2.02, 17.78], [1.77, 6.06, 18.33], [5.09, 6.12, 18.49], [4.92, 3.65, 18.64], [0.61, 0.02, 18.72], [0.44, 2.49, 18.86], [3.76, 2.43, 19.02], [2.86, 5.65, 19.58], [4.71, 1.13, 19.6], [2.68, 2.86, 20.26], [0.4, 4.4, 20.48], [5.08, 6.13, 21.14], [0.22, 1.61, 21.16], [6.04, 4.82, 21.71], [2.67, 4.79, 21.79], [2.48, 0.04, 22.15], [4.89, 3.62, 22.1], [4.7, 1.12, 22.23], [1.28, 1.28, 22.43], [0.49, 5.2, 22.94], [2.07, 2.65, 23.06], [0.11, 0.82, 23.58], [4.75, 6.3, 24.18], [2.58, 4.78, 25.11], [4.24, 2.12, 24.5], [3.63, 6.11, 25.44], [0.39, 6.14, 25.09], [6.49, 3.89, 25.83], [2.48, 0.13, 25.49], [2.1, 2.49, 25.76], [5.44, 2.38, 25.68], [4.61, 6.12, 27.06], [6.63, 1.05, 26.08], [4.32, 2.53, 27.21], [3.02, 4.36, 41.01], [1.17, 6.17, 40.61], [4.43, 6.17, 39.64], [6.45, 4.36, 39.3], [2.27, 4.36, 38.38], [4.8, 4.36, 37.55], [0.1, 6.17, 37.2], [3.47, 6.17, 36.1], [1.45, 4.36, 35.77], [5.63, 4.35, 34.89], [3.1, 4.35, 34.01], [1.09, 6.17, 33.68], [4.44, 6.16, 32.58], [6.44, 4.36, 32.24], [2.27, 4.37, 31.39], [4.8, 4.37, 30.46], [0.12, 6.17, 30.16], [3.44, 6.16, 29.07], [1.49, 4.34, 28.69], [5.65, 4.27, 27.8], [3.02, 0.73, 41.01], [1.17, 2.54, 40.61], [4.43, 2.54, 39.64], [6.45, 0.73, 39.3], [2.27, 0.73, 38.38], [4.8, 0.73, 37.55], [0.1, 2.54, 37.2], [3.47, 2.54, 36.1], [1.45, 0.73, 35.77], [5.63, 0.72, 34.89], [3.1, 0.72, 34.01], [1.09, 2.54, 33.68], [4.44, 2.54, 32.58], [6.44, 0.72, 32.24], [2.27, 0.7, 31.42], [4.78, 0.7, 30.5], [0.1, 2.54, 30.18], [3.44, 2.54, 29.14], [1.52, 0.73, 28.79], [5.64, 0.76, 27.88]], "relaxed_positions_A": [[3.8, 4.62, 6.99], [1.44, 6.18, 7.66], [3.35, 1.46, 7.58], [2.48, 4.87, 8.02], [5.76, 4.83, 8.4], [5.64, 7.22, 8.44], [1.3, 3.58, 8.21], [1.19, 1.17, 8.75], [4.46, 1.19, 8.78], [3.42, 5.19, 9.44], [5.48, 2.53, 9.18], [3.44, 0.88, 10.12], [1.07, 6.58, 10.4], [5.73, 4.8, 10.93], [0.88, 2.12, 10.98], [6.68, 6.09, 11.58], [3.28, 6.14, 11.67], [3.14, 3.65, 11.91], [5.53, 0.03, 11.99], [5.34, 2.5, 12.07], [1.96, 2.45, 12.26], [1.05, 5.65, 12.8], [2.9, 1.13, 12.82], [0.87, 2.86, 13.48], [5.29, 4.4, 13.7], [3.26, 6.13, 14.36], [5.11, 1.61, 14.39], [4.22, 4.83, 14.94], [0.83, 4.77, 15.1], [0.66, 7.24, 15.25], [3.06, 3.61, 15.33], [2.89, 1.14, 15.47], [6.21, 1.2, 15.63], [5.31, 5.23, 16.19], [0.45, 2.5, 16.21], [5.13, 0.77, 16.87], [2.85, 6.49, 17.09], [0.82, 4.76, 17.75], [2.66, 2.02, 17.78], [1.77, 6.06, 18.33], [5.09, 6.12, 18.49], [4.92, 3.65, 18.64], [0.61, 0.02, 18.72], [0.44, 2.49, 18.86], [3.76, 2.43, 19.02], [2.86, 5.65, 19.58], [4.71, 1.13, 19.6], [2.68, 2.86, 20.26], [0.4, 4.4, 20.48], [5.08, 6.13, 21.14], [0.22, 1.61, 21.16], [6.04, 4.82, 21.72], [2.67, 4.8, 21.86], [2.5, 0.05, 22.15], [4.88, 3.61, 22.1], [4.72, 1.11, 22.3], [1.3, 1.28, 22.42], [0.48, 5.22, 22.94], [2.08, 2.66, 23.03], [0.15, 0.83, 23.59], [4.76, 6.32, 24.15], [2.56, 4.8, 24.96], [4.25, 2.14, 24.5], [3.64, 6.1, 25.42], [0.4, 6.15, 25.12], [6.51, 3.91, 25.84], [2.5, 0.13, 25.51], [2.12, 2.52, 25.77], [5.46, 2.41, 25.69], [4.64, 6.16, 27.02], [6.63, 1.07, 26.1], [4.34, 2.49, 27.24], [3.05, 4.35, 41.05], [1.2, 6.16, 40.64], [4.46, 6.16, 39.68], [6.48, 4.35, 39.33], [2.3, 4.35, 38.41], [4.83, 4.35, 37.59], [0.13, 6.16, 37.23], [3.5, 6.16, 36.13], [1.48, 4.35, 35.8], [5.66, 4.34, 34.93], [3.13, 4.34, 34.05], [1.12, 6.16, 33.71], [4.48, 6.15, 32.59], [6.47, 4.34, 32.26], [2.3, 4.38, 31.4], [4.83, 4.36, 30.48], [0.14, 6.16, 30.16], [3.43, 6.15, 29.06], [1.51, 4.32, 28.68], [5.64, 4.28, 27.81], [3.05, 0.72, 41.05], [1.2, 2.53, 40.64], [4.46, 2.53, 39.68], [6.48, 0.72, 39.33], [2.3, 0.72, 38.41], [4.83, 0.72, 37.59], [0.13, 2.53, 37.23], [3.5, 2.53, 36.13], [1.48, 0.72, 35.8], [5.66, 0.71, 34.93], [3.13, 0.71, 34.05], [1.12, 2.53, 33.71], [4.47, 2.53, 32.59], [6.47, 0.71, 32.27], [2.3, 0.68, 31.43], [4.82, 0.69, 30.51], [0.14, 2.53, 30.18], [3.46, 2.53, 29.14], [1.53, 0.73, 28.76], [5.65, 0.75, 27.91]], "largest_force_eV_per_A": 0.067}, "notes_on_the_results": {"warnings": ["The Fermi level has reached r²SCAN's own conduction band, whose carriers hold it back, so the barriers are less sure. The edges are read just behind the relaxed atoms."]}, "run_times": ["structure search with the learned potential PET-MAD and D3 (112 atoms): 234 s on 16 vCPUs (AMD EPYC).", "r²SCAN+rVV10 potentials and edges of a bulk crystal in our DFT code (24 atoms): 20 s on 16 vCPUs (AMD EPYC).", "HSE06 band edges of a bulk crystal in our DFT code (24 atoms): 9 s on 60 vCPUs (AMD EPYC).", "r²SCAN+rVV10 relaxation of a slab in our DFT code, 7 runs (40 to 112 atoms): 41 to 495 s each on 16 vCPUs (AMD EPYC).", "r²SCAN+rVV10 single point of a slab in our DFT code, 7 runs (40 to 112 atoms): 53 to 869 s each on 16 vCPUs (AMD EPYC, Intel Xeon)."]}